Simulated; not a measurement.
{"formula": "FrCmTe4", "space_group": "P4/nbm", "property": "effective masses", "method": {"name": "r²SCAN+rVV10 without spin–orbit coupling or phonons, as the bare bands' conductivity masses, averaged over each edge's carriers at 300 K", "program": "The DFT code and BoltzTraP2 26.3.1", "known_error": "We have no test on magnets or on f bands, whose masses depend strongly on the functional."}, "notes": ["A carrier's mass is the harmonic mean over directions.", "The distance to the next band is the least at one k-point, among the states within 0.1 eV of the edge.", "The masses are averaged over magnetic domains.", "The moments are held in their order, which a real crystal may have lost at 300 K. Another order, even of nearly the same energy, can halve or double a heavy mass.", "Values are capped at 50 mₑ. A heavier mass is only rough, and the interpolation's noise can make it far too light.", "In reality an actinide's 5f bands are much changed by spin–orbit coupling and by correlation, which are left out, so the figures for any edge that is made of them are only a rough guide.", "The remaining notes are on the crystal's structure and ground state.", "Nearly all the compounds of Cm and Fr from which the hull is built are copies of like elements' compounds, so a missing competing phase is likelier than usual.", "Without spin–orbit coupling, a narrow gap in r²SCAN+rVV10 of a compound of Sb, Te, Hg or Tl can be too wide as well as too narrow.", "r²SCAN+rVV10 can choose the wrong magnetic order, or give one to a crystal that really has none."], "caution": "The crystal's structure or ground state is in some doubt; see the notes after the results.", "structure": {"origin_choice": 2, "cell": {"a": 6.912, "c": 9.616}, "sites": [["Fr", "2a", 0.25, 0.25, 0], ["Cm", "2b", 0.25, 0.25, 0.5], ["Te", "8m", 0.1069, 0.8931, 0.3075]], "relaxed_in": "r²SCAN+rVV10", "starting_structure": "a guess, made by putting other elements into another crystal's structure, with its cell estimated from like compounds, by learned potentials and a fit to DFT's volumes"}, "values": {"electron_mass_mₑ": 0.78, "electron_masses_by_direction_mₑ": {"in the ab plane": 0.55, "along c": 4.0}, "electron_density_of_states_mass_mₑ": 1.6, "effective_density_of_conduction_states_at_300_K_per_cm3": 4.9e+19, "distance_to_the_next_conduction_band_of_its_spin_eV": 0.0, "hole_mass_mₑ": 0.55, "hole_masses_by_direction_mₑ": {"in the ab plane": 0.37, "along c": "over 50"}, "hole_density_of_states_mass_mₑ": 1.3, "effective_density_of_valence_states_at_300_K_per_cm3": 3.7e+19, "distance_to_the_next_valence_band_of_its_spin_eV": 0.57}, "ground_state": {"method": "r²SCAN+rVV10", "program": "dft", "energy_above_hull_meV_per_atom": 0, "magnetic_order": "antiferromagnetic"}, "notes_on_the_results": {"notes": ["Holes: 0.37 mₑ in the ab plane and 410 along c, with a harmonic mean of 0.55. Their density-of-states mass, with all bands and valleys, is 1.30 mₑ. At the edge's own wavevector, the next band of its spin lies 0.64 eV lower. Among the states within 0.1 eV of the edge, that vertical distance falls to about 0.57 eV.", "The magnetic cell is twice as large as the crystal's primitive cell. That folds the bands, so the next band can be the same one, brought from another wavevector.", "The remaining notes are on the crystal's structure and ground state.", "The ground state's band edges weren't searched for again with spin–orbit coupling, so its gap with that may be too wide."]}, "run_times": {"this_property": ["r²SCAN+rVV10 single point with band energies, 6 runs (24 atoms, 48 k-points, spin-polarised): from 2.3 min (bands at 16 k-points) to 13 min (bands at 320 k-points) on 16 vCPUs (Intel Xeon), summing to 56 min.", "BoltzTraP2, band interpolation and Boltzmann transport (24 atoms, 18 bands, 592 irreducible k-points): 9 s on 4 vCPUs (AMD EPYC).", "Together these used 15 vCPU-hours."]}}